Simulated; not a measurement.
{"film": "amorphous In–Ga–Zn oxide (In:Ga:Zn = 2:1:2)", "defect": "one H in an oxygen vacancy", "series": "Single H atoms in oxygen vacancies in amorphous In–Ga–Zn oxide (In:Ga:Zn = 2:1:2), from site to site", "method": "Plane-wave PAW DFT in our DFT code, at the one k-point (¼, ¼, ¼) and at the film's own fixed lattice. r²SCAN found the structures, with the middle of a smooth cutoff at 330 eV in the searches and then at 540 eV. HSE06, DD-PBE0 and HISS are single points at those structures, at 510 eV. DD-PBE0 has 1/ε∞ = 0.265 of exact exchange, by the film's calculated ε∞, and HISS is a double range-separated hybrid. An even number of electrons was relaxed without spin, and then tested for a lower magnetic state in r²SCAN, but in the hybrids only at saddles with a narrow gap. \"HSE06, relaxed\" is no single point, but has each structure converged again in HSE06. At each charge DFT relaxed starting structures about the site, and for a full shell that stayed there a learned potential proposed more. The lowest form at the site was taken, which needn't be the lowest in the cell. Where hops were searched, it then settled, step by step, into any lower minimum that it reaches with its electrons kept, either over less than 0.2 eV or, if that minimum is no hop away, by a way no higher than its lowest hop. Values are for the settled form unless they say otherwise. Only forms with the H on metal were searched, and a hydroxyl beside trapped electrons may lie lower. Further electrons count as the defect's if a metal within 4.2 Å of the H has a good share of them, so their trap may be a new bond beside it. Some starts at −1 moved metals or an O by 1 to 3 Å to make room for one, and how fast such a form arises is unknown. The learned potential followed up only the first round of those starts, and only where that gave a new or lower form. A hop moves an O or H by over 1.5 Å to another site, or changes what an H is bonded to. It keeps any trapped electrons at every minimum and saddle on its way, and in r²SCAN has a barrier back of at least 0.15 eV. Its barrier is r²SCAN's highest saddle over the start, with no zero-point energy or correction for images. Where it has several, those within 0.1 eV of that one were tested too, and some lower ones, as where its prefactor is large. Its rate adds the waiting time over any of them that lengthens the wait by a quarter or more in some method. An untested one may still be the slowest. A rate is along that one way, and counts no time in any minimum but the start. A hop's end may fall further. A single hop may be undone, so these aren't the activation energies of diffusion. Climbing-image nudged elastic bands (NEBs) ran towards the likeliest neighbouring minima. A saddle was sought at each hump, and any that converged was relaxed down both sides, until saddles, or NEBs with no hump, joined the two ends, or a few rounds had run. The lowest hops found are given, with each sort of end in turn. Rates are from harmonic transition-state theory with quantum modes and no thermal expansion, times Skodje and Truhlar's tunnelling factor for a parabolic barrier. A prefactor is one saddle's rate divided by exp(−barrier/kT), so it includes the zero-point energy, which the barrier leaves out. Every method's rate has r²SCAN's prefactor, in which any other mode within 15 cm⁻¹ of zero counts as 15. The modes are the whole cell's, at the lower cutoff. Structures and charges are r²SCAN's. In, Ga and Zn count as bonded to O within 2.65, 2.35 and 2.5 Å, and to H within 2.45, 2.2 and 2.25. A bond to O is broken or made if it passes that by 0.15 Å on both sides. Coordinates are in Å from the O, the vacant site, the H or the middle of two H.", "film's_making": "The film is modelled by 7 cubic, periodic and stoichiometric cells of 161 atoms, with no surface and no hydrogen of their own. A learned potential cooled each from a melt, at 10 K/ps from 1,900 to 700 K, at no pressure. 1 more of this film's cells was dropped for beginning to crystallise. r²SCAN relaxed the cells to zero pressure, though a cube keeps a shear stress of about 1 GPa, and aged them: it put a vacancy (neutral, and +2) or a proton at each O, or a hydride beside each metal atom, relaxed, undid that and relaxed again, and kept any form that was over 0.04 eV lower with no O–O or metal–metal bond. A wider search can still find lower ones. A sputtered or ALD film isn't made so, and its structure may differ.", "known_errors": "At 34 sites r²SCAN's search was repeated with twice the effort and another seed. Of their 50 lowest barriers, 37 stayed within 0.05 eV. The rest moved by a median of 24%, and three several-fold, mostly as the defect began in another form. At the full cutoff and with opposite finite differences, 12 hops' r²SCAN prefactors moved by 0.08 of a decade (root mean square; 20%), but the harmonic approximation itself wasn't tested. Converged again in cells eight times as large, in r²SCAN at the lower cutoff, 61 barriers moved by 0.10 eV (root mean square; 12% of their mean), and most where the defect rearranges the film widely. Nine more had saddles whose filled level lay over r²SCAN's conduction edge or within 0.3 eV of it, and at least four of those ionised. Even with their electrons kept at the defect, the nine fell by 25% on average (17% in HSE06 at those structures), and two by over 75%. At the same structures, 31 r²SCAN barriers differed in VASP by 0.05 eV (root mean square; 6%). Against the RPA at the same structures, 36 barriers of defects with H were on average 12% lower in r²SCAN, and 7 to 8% in HSE06 and DD-PBE0, while HISS's scattered by 12%. For 24 of bare vacancies, the root mean square difference was 5% in HSE06 and DD-PBE0, 10% in r²SCAN and 14% in HISS.", "lab_check": "We found no measured barrier or rate that is known to be this defect's, so these values are unchecked. Models of films' anneals and transistors' drift that were built on like calculations have missed their tests against measurements.", "cell": {"atoms": "In28 Ga14 Zn28 O91", "side_Å": 12.82, "film's_density_g/cm³": 6.03}, "site": "cell 6, site 78 (InZn3), an O that was chosen at random, apart from its cell's others", "charges": [{"charge": "+1", "start": {"vacant_O_site_in_the_perfect_film": {"its_metals_(and_how_many_O_each_has)": "Zn at 1.96 Å (4 O), Zn at 2.08 Å (4 O), Zn at 2.11 Å (4 O), In at 2.16 Å (5 O)", "Bader_charge_e": -1.25, "electron's_potential_energy_over_the_mean_at_O_eV": -0.31}, "hydrogen_is": "H on metal", "hydrogen": [{"nearest_O_Å": 2.702, "its_metals": "Zn at 1.68 Å (3 O), Zn at 1.77 Å (3 O)", "Bader_charge_e": -0.41}]}, "search": "68 relaxations at neighbouring places, 61 NEBs and 57 saddles", "hops": [{"hop": "the O about the H rearrange", "saddles_on_the_way": 3, "at_the_highest": "a rearrangement on the way", "H_moves_Å": [1.36], "film's_change": {"furthest_move": "O by 2.36 Å", "move_over_0.5_Å": "5 O, 4 Zn, 1 In and 1 Ga", "bonds_broken": "5 In–O, 2 Ga–O and 4 Zn–O", "bonds_made": "1 In–O, 2 Ga–O and 5 Zn–O"}, "saddle": {"its_unstable_mode_moves_most": "In", "hydrogen": [{"nearest_O_Å": 2.546, "its_metals": "In at 1.74 Å (4 O)", "Bader_charge_e": -0.39}], "moving_O's_metals": "Zn at 1.97 Å (4 O), In at 2.18 Å (4 O), In at 2.24 Å (6 O)", "atoms_within_3.5_Å_of_the_moving_O_xyz": "O 0.00 0.00 0.00; Zn -0.63 0.15 -1.86; In 1.53 -1.54 -0.17; In -0.22 1.93 1.13; In -1.94 -1.48 1.42; Zn 1.14 -0.27 2.63; O -2.55 -0.03 -1.40; O -0.13 -1.84 2.29; H 2.16 -1.09 -1.73; O -0.33 0.92 2.96; O 2.55 -1.02 1.60; O 0.60 3.16 -0.36; O 2.15 2.03 1.53; O -2.07 -2.70 -0.25; O -0.61 1.95 -2.75; O -2.20 2.60 0.71", "imaginary_wavenumber_cm⁻¹": 85}, "end": {"hydrogen_is": "H on metal", "hydrogen": [{"nearest_O_Å": 2.475, "its_metals": "In at 1.74 Å (4 O), Zn at 2.01 Å (4 O)", "Bader_charge_e": -0.38}]}, "end_over_the_start_eV": {"r²SCAN": 0.9, "HSE06": 0.77, "DD-PBE0": 0.78, "HISS": 0.78}, "barrier_eV": {"r²SCAN": 1.16, "HSE06": 0.98, "DD-PBE0": 0.99, "HISS": 0.97, "HSE06, relaxed": 0.98}, "barrier's_range_across_methods": {"eV": 0.18, "percent_of_their_mean": 18}, "zero-point_change_eV": -0.01, "rates": {"100 °C": {"prefactor_THz": 110.0, "log10_of_the_rate_per_second": {"r²SCAN": -1.6, "HSE06": 0.8, "DD-PBE0": 0.7, "HISS": 0.9, "HSE06, relaxed": 0.8}, "range_in_decades": 2.5, "H's_rate_over_D's": 1.0}, "250 °C": {"prefactor_THz": 130.0, "log10_of_the_rate_per_second": {"r²SCAN": 3.0, "HSE06": 4.7, "DD-PBE0": 4.6, "HISS": 4.7, "HSE06, relaxed": 4.6}, "range_in_decades": 1.8, "H's_rate_over_D's": 1.0}, "400 °C": {"prefactor_THz": 140.0, "log10_of_the_rate_per_second": {"r²SCAN": 5.5, "HSE06": 6.8, "DD-PBE0": 6.7, "HISS": 6.9, "HSE06, relaxed": 6.8}, "range_in_decades": 1.4, "H's_rate_over_D's": 1.0}}, "notes": ["At the end, relaxing in HSE06 led to another structure, with a move of 0.6 Å, so that has no value."]}, {"hop": "from H on metal to a hydroxyl", "saddles_on_the_way": 3, "H_moves_Å": [1.72], "film's_change": {"furthest_move": "O by 2.34 Å", "move_over_0.5_Å": "7 O, 5 Zn, 2 In and 1 Ga", "bonds_broken": "7 In–O, 2 Ga–O and 5 Zn–O", "bonds_made": "4 In–O, 3 Ga–O and 5 Zn–O"}, "saddle": {"its_unstable_mode_moves_most": "O", "hydrogen": [{"nearest_O_Å": 1.478, "its_metals": "In at 1.81 Å (4 O)", "Bader_charge_e": -0.02}], "moving_O's_metals": "Zn at 1.88 Å (4 O), Zn at 2.00 Å (4 O), Zn at 2.08 Å (4 O)", "atoms_within_3.5_Å_of_the_moving_O_xyz": "O 0.00 0.00 0.00; H 0.59 -0.58 1.23; Zn 1.04 1.56 0.02; Zn 1.58 -0.96 -0.76; Zn -1.30 0.79 1.42; O -1.20 2.53 0.44; O 2.79 0.65 -0.35; O -2.86 0.73 -1.22; In -1.52 2.27 -1.67; In 1.05 -1.01 2.93; O 2.04 -0.41 -2.65; O -0.74 0.75 3.32", "imaginary_wavenumber_cm⁻¹": 613}, "end": {"hydrogen_is": "a hydroxyl", "hydrogen": [{"nearest_O_Å": 0.971, "next_O_Å": 2.24, "between_those_O_Å": 2.89, "nearest_O's_metals": "Zn at 2.01 Å (4 O), Zn at 2.01 Å (3 O), In at 2.64 Å (6 O)", "Bader_charge_e": 0.6}], "trapped_electrons": {"of_the_highest_filled_level": "In with 4 O has 24% (and gains 0.74 e), Zn with 3 O has 16% (and gains 0.36 e)", "closest_of_those_metals": "In–Zn at 2.67 Å, against 3.54 in the perfect film"}}, "end_over_the_start_eV": {"r²SCAN": -0.14, "HSE06": -0.44, "DD-PBE0": -0.43, "HISS": -0.46, "HSE06, relaxed": -0.45}, "barrier_eV": {"r²SCAN": 1.23, "HSE06": 0.98, "DD-PBE0": 1.0, "HISS": 1.01, "HSE06, relaxed": 0.98}, "barrier's_range_across_methods": {"eV": 0.26, "percent_of_their_mean": 25}, "zero-point_change_eV": -0.03, "rates": {"100 °C": {"prefactor_THz": 220.0, "log10_of_the_rate_per_second": {"r²SCAN": -2.3, "HSE06": 1.1, "DD-PBE0": 0.9, "HISS": 0.6, "HSE06, relaxed": 1.2}, "range_in_decades": 3.5, "H's_rate_over_D's": 1.8}, "250 °C": {"prefactor_THz": 170.0, "log10_of_the_rate_per_second": {"r²SCAN": 2.3, "HSE06": 4.8, "DD-PBE0": 4.6, "HISS": 4.5, "HSE06, relaxed": 4.8}, "range_in_decades": 2.5, "H's_rate_over_D's": 1.5}, "400 °C": {"prefactor_THz": 160.0, "log10_of_the_rate_per_second": {"r²SCAN": 5.0, "HSE06": 6.9, "DD-PBE0": 6.7, "HISS": 6.6, "HSE06, relaxed": 6.9}, "range_in_decades": 1.9, "H's_rate_over_D's": 1.4}}}, {"hop": "H moves among the metals", "saddles_on_the_way": 2, "H_moves_Å": [3.51], "film's_change": {"furthest_move": "O by 1.13 Å", "move_over_0.5_Å": "3 O, 3 Zn and 1 In", "bonds_broken": "1 In–O, 2 Ga–O and 3 Zn–O", "bonds_made": "2 In–O and 2 Zn–O"}, "saddle": {"its_unstable_mode_moves_most": "H", "hydrogen": [{"nearest_O_Å": 2.843, "its_metals": "Zn at 1.64 Å (2 O)", "Bader_charge_e": -0.42}], "atoms_within_3.5_Å_of_the_moving_H_xyz": "H 0.00 0.00 0.00; Zn 1.39 0.64 0.60; In -1.91 -1.07 -1.12; O 0.39 -2.66 0.93; O 2.20 1.58 -0.91; Zn 0.63 -2.74 -0.95; O -2.32 0.84 -1.79; O 1.52 -1.56 -2.19; O 2.47 -0.36 1.85; O -2.95 -0.96 0.61; In 1.95 0.36 -2.54; O 0.23 3.29 0.30; Ga 1.93 -2.11 1.70", "imaginary_wavenumber_cm⁻¹": 39}, "end": {"hydrogen_is": "H on metal", "hydrogen": [{"nearest_O_Å": 2.619, "its_metals": "In at 1.79 Å (5 O)", "Bader_charge_e": -0.41}]}, "end_over_the_start_eV": {"r²SCAN": 1.15, "HSE06": 1.15, "DD-PBE0": 1.13, "HISS": 0.98, "HSE06, relaxed": 1.16}, "barrier_eV": {"r²SCAN": 1.36, "HSE06": 1.4, "DD-PBE0": 1.4, "HISS": 1.33, "HSE06, relaxed": 1.4}, "barrier's_range_across_methods": {"eV": 0.07, "percent_of_their_mean": 5}, "zero-point_change_eV": -0.01, "other_saddles_that_slow_it": [{"over_r²SCAN's_highest_eV": {"r²SCAN": -0.12, "HSE06": -0.17, "DD-PBE0": -0.17, "HISS": -0.17}, "imaginary_wavenumber_cm⁻¹": 44, "zero-point_change_eV": 0.0, "prefactor_THz": {"100 °C": 33.0, "250 °C": 36.0, "400 °C": 37.0}}], "rates": {"100 °C": {"prefactor_THz": 71.0, "log10_of_the_rate_per_second": {"r²SCAN": -4.6, "HSE06": -5.1, "DD-PBE0": -5.0, "HISS": -4.1, "HSE06, relaxed": -5.0}, "range_in_decades": 0.9, "H's_rate_over_D's": 1.2}, "250 °C": {"prefactor_THz": 75.0, "log10_of_the_rate_per_second": {"r²SCAN": 0.7, "HSE06": 0.4, "DD-PBE0": 0.4, "HISS": 1.0, "HSE06, relaxed": 0.4}, "range_in_decades": 0.6, "H's_rate_over_D's": 1.1}, "400 °C": {"prefactor_THz": 77.0, "log10_of_the_rate_per_second": {"r²SCAN": 3.6, "HSE06": 3.4, "DD-PBE0": 3.4, "HISS": 3.9, "HSE06, relaxed": 3.4}, "range_in_decades": 0.5, "H's_rate_over_D's": 1.1}}, "notes": ["Its rates, and H's over D's (in r²SCAN), count the other saddle given too, while the barrier and the prefactor beside them are those of r²SCAN's highest alone. A height over it is from single points at both saddles, as the search left them, with spin tested only at a narrow gap. Relaxed HSE06 takes HSE06's."]}], "notes": ["The search ended while the defect was still finding lower forms, so few of this one's hops were tried."]}], "note_on_the_runs": "A run of rough relaxations has up to four, with the time of all and the steps of the longest.", "run_times": ["rough r²SCAN relaxations of a search, in our DFT code, 18 runs (161 atoms): 298 to 675 s each on 8 vCPUs (AMD EPYC).", "rough r²SCAN bands, with their saddles and descents, in our DFT code, 61 runs (161 atoms): 142 to 1,931 s each on 8 vCPUs (AMD EPYC, AMD EPYC 9755, Intel Xeon).", "rough r²SCAN relaxations of a search, in our DFT code, 4 runs (161 atoms): 524 to 714 s each on 4 vCPUs (AMD EPYC, AMD EPYC 9755).", "r²SCAN saddle search and single point, in our DFT code, 3 runs (161 atoms): 272 to 407 s each on 8 vCPUs (AMD EPYC, AMD EPYC 9755).", "single points in HSE06, DD-PBE0, HISS, with the search for lower states, in our DFT code, 4 runs (161 atoms): 38 to 61 s each on one H100.", "HSE06 saddle search and single point, in our DFT code, 2 runs (161 atoms): 30 to 33 s each on one H100.", "r²SCAN relaxation and single point, in our DFT code, 3 runs (161 atoms): 134 to 260 s each on 8 vCPUs (AMD EPYC, AMD EPYC 9755).", "HSE06 relaxation and single point, in our DFT code, 2 runs (161 atoms): 25 to 34 s each on one H100.", "the whole cell's rough r²SCAN force constants, by finite differences, in our DFT code, 5 runs (161 atoms): 160 to 188 s each on one H100.", "single points in HSE06, DD-PBE0, HISS, with the search for lower states, in our DFT code, 2 runs (161 atoms): 42 to 46 s each on one H200.", "HSE06 saddle search and single point, in our DFT code (161 atoms): 31 s on one H200.", "HSE06 relaxation and single point, in our DFT code (161 atoms): 23 s on one H200.", "the whole cell's rough r²SCAN force constants, by finite differences, in our DFT code (161 atoms): 201 s on one H200.", "single points in r²SCAN, HSE06, DD-PBE0, HISS, with the search for lower states, in our DFT code, 5 runs (161 atoms): 46 to 67 s each on one H100."]}